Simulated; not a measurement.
{"material": "amorphous Si₈₉Sc₁₁ oxynitride with 22% N", "family": "silicate, aluminate and oxynitride glasses", "design": {"Al": 0, "Mg": 0, "Sr": 0, "La": 0, "Y": 0, "Sc": 11, "Ta": 0, "Ti": 0, "nitrogen": 22}, "nominal_atomic_percent": {"Si": 32.34, "Sc": 4.0, "O": 49.66, "N": 14.01}, "method": "One small cell of this glass, which a learned potential quenched from the melt. r²SCAN in the DFT code relaxed the atoms without spin, in a cell whose volume the potential had set, and HSE06 was run on the result. A gap lies between a cell's highest filled and lowest empty levels at Γ, so tail and defect states count. The formation energy is from the elements' crystals and O₂ and N₂ molecules, with no correction. The quench is many orders of magnitude faster than any real melt's, and the glass has no hydrogen or pores, so a deposited film may be denser or lighter. This composition may crystallise, unmix or lose nitrogen when it is really melted.", "check_against_measurements": "None of these values has been checked against measurements.", "atoms_in_the_cell": {"N": 11, "O": 40, "Sc": 3, "Si": 26}, "shows_crystalline_order": false, "formation_energy_ev_per_atom": -2.491, "r2scan_gap_ev": 2.16, "hse06_gap_ev": 3.4, "relaxation": {"converged": true, "steps": 6, "energy_change_ev": -0.145, "largest_force_left_ev_per_angstrom": 0.031}, "structure_from_the_learned_potential": {"cubic_cell_side_angstrom": 10.26, "positions_angstrom": {"N": [[5.754, 4.834, 1.39], [5.049, 5.919, 6.444], [8.249, 3.771, 2.436], [1.821, 2.18, 0.213], [1.491, 5.017, 9.557], [8.444, 3.779, 6.748], [5.186, 2.851, 3.235], [4.335, 5.628, 9.199], [3.323, 4.481, 1.275], [0.021, 4.463, 4.623], [9.862, 2.038, 3.148]], "O": [[5.911, 2.842, 7.685], [6.737, 9.536, 6.296], [0.848, 7.77, 8.869], [5.917, 7.757, 8.294], [7.964, 1.238, 7.518], [4.142, 7.282, 1.148], [7.705, 6.378, 6.063], [7.338, 9.387, 3.568], [3.379, 10.006, 1.48], [0.571, 0.216, 9.307], [0.07, 7.16, 2.615], [9.187, 10.114, 5.614], [6.79, 2.112, 5.318], [4.22, 2.488, 5.689], [2.859, 6.386, 4.668], [3.799, 1.009, 7.739], [7.817, 6.423, 2.168], [0.619, 0.16, 1.678], [6.973, 5.369, 8.356], [9.329, 2.002, 0.472], [9.54, 6.499, 0.2], [6.466, 5.304, 4.031], [5.145, 0.277, 4.506], [4.419, 2.137, 0.866], [0.733, 2.65, 6.784], [9.629, 5.803, 7.922], [2.363, 1.71, 2.776], [8.94, 9.109, 7.995], [0.688, 4.249, 1.93], [3.526, 8.195, 6.56], [4.023, 9.179, 9.506], [3.221, 3.405, 8.039], [7.483, 0.958, 1.825], [1.174, 0.037, 4.372], [0.427, 7.904, 5.424], [8.512, 8.742, 1.302], [5.758, 7.781, 4.69], [5.888, 9.218, 1.272], [2.471, 5.814, 7.184], [1.073, 9.863, 7.048]], "Sc": [[0.936, 6.451, 4.227], [1.844, 1.571, 8.069], [4.691, 9.202, 7.712]], "Si": [[5.309, 1.96, 4.556], [6.214, 9.332, 4.713], [7.046, 5.036, 2.507], [0.273, 9.162, 8.336], [3.09, 1.345, 1.337], [3.464, 6.636, 6.127], [4.706, 3.486, 1.838], [8.555, 2.136, 1.95], [0.928, 0.975, 3.09], [6.246, 6.318, 5.264], [0.431, 9.477, 5.533], [7.293, 9.6, 1.953], [4.381, 2.475, 7.282], [2.895, 4.997, 8.502], [8.193, 10.039, 6.874], [5.575, 6.208, 8.114], [9.981, 3.611, 6.028], [9.888, 3.776, 3.114], [4.37, 8.884, 0.77], [1.782, 4.009, 0.73], [4.42, 5.72, 0.69], [8.184, 5.408, 7.297], [9.101, 7.223, 1.599], [0.432, 1.147, 0.399], [0.264, 6.248, 9.224], [7.267, 2.529, 6.806]]}}, "structure_relaxed_by_dft": {"cubic_cell_side_angstrom": 10.26, "positions_angstrom": {"N": [[5.75, 4.818, 1.379], [5.04, 5.892, 6.44], [8.253, 3.759, 2.461], [1.811, 2.174, 0.227], [1.481, 5.029, 9.556], [8.418, 3.789, 6.73], [5.192, 2.836, 3.227], [4.32, 5.651, 9.191], [3.315, 4.482, 1.279], [0.031, 4.474, 4.631], [9.891, 2.039, 3.155]], "O": [[5.899, 2.805, 7.709], [6.779, 9.538, 6.275], [0.842, 7.769, 8.849], [5.909, 7.763, 8.275], [7.992, 1.24, 7.507], [4.179, 7.276, 1.151], [7.687, 6.386, 6.076], [7.341, 9.341, 3.56], [3.391, 9.997, 1.482], [0.565, 0.223, 9.314], [0.07, 7.152, 2.607], [9.236, 10.148, 5.587], [6.782, 2.105, 5.331], [4.223, 2.485, 5.699], [2.86, 6.405, 4.649], [3.748, 1.041, 7.77], [7.811, 6.416, 2.146], [0.622, 0.153, 1.69], [6.962, 5.38, 8.379], [9.313, 1.985, 0.491], [9.528, 6.498, 0.189], [6.49, 5.319, 4.023], [5.155, 0.265, 4.52], [4.418, 2.144, 0.845], [0.688, 2.669, 6.809], [9.621, 5.812, 7.901], [2.386, 1.723, 2.753], [8.964, 9.115, 7.958], [0.674, 4.258, 1.926], [3.517, 8.158, 6.611], [3.979, 9.148, 9.505], [3.202, 3.414, 8.038], [7.48, 0.948, 1.866], [1.232, 0.036, 4.362], [0.452, 7.918, 5.446], [8.522, 8.743, 1.303], [5.735, 7.778, 4.717], [5.894, 9.219, 1.251], [2.444, 5.793, 7.162], [1.094, 9.885, 7.055]], "Sc": [[0.954, 6.478, 4.224], [1.844, 1.616, 8.098], [4.683, 9.192, 7.73]], "Si": [[5.303, 1.956, 4.558], [6.218, 9.316, 4.711], [7.04, 5.029, 2.496], [0.283, 9.173, 8.326], [3.122, 1.329, 1.326], [3.46, 6.62, 6.117], [4.706, 3.48, 1.833], [8.555, 2.126, 1.983], [0.967, 0.978, 3.085], [6.239, 6.312, 5.261], [0.468, 9.49, 5.525], [7.292, 9.59, 1.955], [4.367, 2.483, 7.288], [2.887, 5.016, 8.499], [8.221, 10.048, 6.834], [5.563, 6.216, 8.1], [9.962, 3.621, 6.02], [9.896, 3.772, 3.128], [4.375, 8.869, 0.756], [1.773, 4.022, 0.74], [4.417, 5.714, 0.689], [8.155, 5.418, 7.303], [9.096, 7.218, 1.597], [0.417, 1.139, 0.418], [0.25, 6.254, 9.212], [7.25, 2.521, 6.815]]}}, "run_times": ["a learned potential's quench at 7 K/ps in LAMMPS, 4 melts to a run, 4 runs (399 to 402 atoms): 3,281 to 4,674 s each on 4 vCPUs (AMD EPYC, Intel Xeon).", "a learned potential's quench of 6 small cells in LAMMPS (80 atoms): 253 s on 4 vCPUs (AMD EPYC).", "r²SCAN relaxation, 6 runs (77 to 82 atoms): 38 to 98 s each on 16 vCPUs (AMD EPYC, Intel Xeon).", "r²SCAN single point, 6 runs (77 to 82 atoms): 6 to 11 s each on 16 vCPUs (AMD EPYC, Intel Xeon).", "HSE06 single point, 6 runs (77 to 82 atoms): 12 to 51 s each on 16 vCPUs (AMD EPYC, Intel Xeon)."]}